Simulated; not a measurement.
{"material": "amorphous Si₄₄Ta₄₀La₁₆ oxynitride with 9% N", "family": "silicate, aluminate and oxynitride glasses", "design": {"Al": 0, "Mg": 0, "Sr": 0, "La": 16, "Y": 0, "Sc": 0, "Ta": 40, "Ti": 0, "nitrogen": 9}, "nominal_atomic_percent": {"Si": 14.53, "Ta": 13.21, "La": 5.28, "O": 60.95, "N": 6.03}, "method": "One small cell of this glass, which a learned potential quenched from the melt. r²SCAN in the DFT code relaxed the atoms without spin, in a cell whose volume the potential had set, and HSE06 was run on the result. A gap lies between a cell's highest filled and lowest empty levels at Γ, so tail and defect states count. The formation energy is from the elements' crystals and O₂ and N₂ molecules, with no correction. The quench is many orders of magnitude faster than any real melt's, and the glass has no hydrogen or pores, so a deposited film may be denser or lighter. This composition may crystallise, unmix or lose nitrogen when it is really melted.", "check_against_measurements": "None of these values has been checked against measurements.", "atoms_in_the_cell": {"La": 4, "N": 5, "O": 50, "Si": 12, "Ta": 11}, "shows_crystalline_order": false, "formation_energy_ev_per_atom": -2.844, "r2scan_gap_ev": 3.044, "hse06_gap_ev": 3.973, "relaxation": {"converged": true, "steps": 12, "energy_change_ev": -0.474, "largest_force_left_ev_per_angstrom": 0.036}, "structure_from_the_learned_potential": {"cubic_cell_side_angstrom": 10.675, "positions_angstrom": {"La": [[4.804, 7.487, 5.738], [9.613, 10.321, 3.613], [0.934, 2.945, 2.448], [4.535, 8.872, 2.163]], "N": [[5.679, 0.662, 2.333], [5.614, 3.547, 0.593], [10.317, 3.583, 4.916], [3.477, 2.082, 0.567], [3.905, 1.424, 4.525]], "O": [[8.931, 9.897, 9.616], [0.569, 6.453, 4.098], [8.414, 8.557, 4.095], [6.614, 0.702, 4.828], [2.151, 9.093, 10.519], [4.047, 3.124, 6.705], [2.025, 10.208, 6.195], [8.182, 4.592, 0.443], [6.774, 4.096, 8.864], [7.476, 7.718, 1.78], [4.42, 10.429, 0.195], [0.753, 0.998, 0.879], [2.257, 6.62, 9.438], [2.905, 7.407, 3.057], [2.532, 3.837, 3.844], [0.737, 1.206, 4.426], [6.251, 6.126, 10.315], [4.591, 5.337, 5.276], [3.136, 8.561, 7.975], [4.015, 4.05, 9.197], [5.671, 3.036, 3.882], [9.397, 5.951, 6.231], [3.965, 9.404, 4.482], [8.996, 1.283, 5.602], [5.943, 7.625, 3.779], [6.774, 2.567, 6.728], [1.841, 0.755, 9.131], [0.422, 1.771, 7.009], [9.484, 9.694, 1.284], [1.467, 3.304, 8.73], [2.725, 4.617, 0.609], [10.051, 1.758, 9.44], [0.999, 9.092, 3.961], [4.372, 7.829, 10.215], [0.156, 4.392, 0.289], [7.29, 0.101, 7.307], [9.878, 4.634, 2.51], [8.742, 7.4, 9.222], [7.47, 1.188, 0.14], [0.057, 5.662, 8.65], [5.362, 1.505, 9.085], [2.653, 10.575, 2.357], [9.353, 1.588, 2.06], [6.092, 7.879, 8.068], [8.671, 8.5, 6.954], [8.057, 5.966, 3.811], [6.804, 8.722, 10.242], [0.577, 8.282, 7.51], [9.765, 6.749, 0.863], [2.291, 7.594, 5.689]], "Si": [[3.963, 3.647, 0.136], [5.838, 7.514, 9.659], [1.958, 8.752, 6.836], [9.574, 5.136, 1.012], [6.706, 4.551, 10.434], [1.706, 7.618, 4.079], [10.497, 2.064, 5.556], [0.772, 1.831, 8.575], [5.488, 1.392, 3.827], [2.898, 8.081, 9.541], [7.502, 7.44, 3.417], [7.419, 1.234, 6.123]], "Ta": [[4.074, 3.579, 4.825], [9.788, 5.301, 4.428], [5.531, 1.364, 0.578], [7.682, 9.249, 8.3], [8.663, 8.242, 0.383], [2.497, 0.393, 0.293], [5.372, 3.006, 8.077], [2.61, 0.037, 4.342], [9.347, 0.85, 0.325], [1.515, 4.884, 9.697], [9.851, 7.016, 7.682]]}}, "structure_relaxed_by_dft": {"cubic_cell_side_angstrom": 10.675, "positions_angstrom": {"La": [[4.846, 7.546, 5.713], [9.625, 10.285, 3.632], [1.015, 2.983, 2.452], [4.421, 8.842, 2.144]], "N": [[5.668, 0.727, 2.374], [5.626, 3.537, 0.59], [10.273, 3.59, 4.925], [3.467, 2.054, 0.606], [3.813, 1.479, 4.491]], "O": [[9.051, 9.783, 9.575], [0.552, 6.432, 4.153], [8.44, 8.498, 4.05], [6.519, 0.712, 4.887], [2.192, 9.1, 10.482], [3.964, 3.146, 6.709], [2.011, 10.203, 6.191], [8.234, 4.618, 0.358], [6.677, 4.191, 8.851], [7.579, 7.606, 1.746], [4.461, 10.424, 0.203], [0.753, 0.934, 0.926], [2.375, 6.598, 9.437], [2.864, 7.368, 3.052], [2.557, 3.925, 3.855], [0.693, 1.221, 4.439], [6.245, 6.147, 10.366], [4.613, 5.403, 5.357], [3.17, 8.572, 7.94], [3.835, 4.093, 9.29], [5.656, 3.088, 3.942], [9.406, 5.966, 6.245], [3.97, 9.424, 4.459], [8.933, 1.28, 5.589], [5.939, 7.652, 3.711], [6.722, 2.557, 6.774], [1.806, 0.793, 9.164], [0.335, 1.74, 7.03], [9.402, 9.69, 1.298], [1.421, 3.314, 8.685], [2.701, 4.566, 0.743], [10.036, 1.787, 9.505], [0.968, 9.067, 3.96], [4.427, 7.877, 10.163], [0.243, 4.367, 0.243], [7.283, 0.082, 7.33], [9.914, 4.721, 2.465], [8.682, 7.324, 9.157], [7.448, 1.088, 0.065], [0.189, 5.677, 8.664], [5.226, 1.581, 9.023], [2.66, 10.537, 2.361], [9.303, 1.63, 2.016], [6.163, 7.874, 8.06], [8.77, 8.528, 6.932], [7.978, 5.908, 3.851], [6.89, 8.712, 10.233], [0.617, 8.241, 7.551], [9.874, 6.75, 0.739], [2.32, 7.608, 5.675]], "Si": [[3.963, 3.628, 0.221], [5.9, 7.528, 9.651], [1.968, 8.751, 6.825], [9.651, 5.133, 0.927], [6.712, 4.568, 10.435], [1.681, 7.608, 4.084], [10.44, 2.056, 5.56], [0.721, 1.852, 8.592], [5.433, 1.445, 3.868], [2.95, 8.093, 9.505], [7.497, 7.392, 3.393], [7.372, 1.235, 6.154]], "Ta": [[4.069, 3.676, 4.861], [9.744, 5.299, 4.417], [5.529, 1.303, 0.61], [7.764, 9.213, 8.259], [8.704, 8.196, 0.349], [2.463, 0.4, 0.302], [5.313, 3.065, 8.062], [2.618, 0.028, 4.338], [9.308, 0.842, 0.355], [1.7, 4.841, 9.701], [9.918, 6.948, 7.717]]}}, "run_times": ["a learned potential's quench at 7 K/ps in LAMMPS, 4 melts to a run, 4 runs (400 atoms): 3,141 to 3,198 s each on 4 vCPUs (AMD EPYC).", "a learned potential's quench of 6 small cells in LAMMPS (82 atoms): 239 s on 4 vCPUs (AMD EPYC).", "r²SCAN relaxation, 6 runs (81 to 82 atoms): 103 to 254 s each on 16 vCPUs (Intel Xeon).", "r²SCAN single point, 6 runs (81 to 82 atoms): 5 to 16 s each on 16 vCPUs (AMD EPYC, Intel Xeon).", "HSE06 single point, 6 runs (81 to 82 atoms): 23 to 39 s each on 16 vCPUs (Intel Xeon)."]}